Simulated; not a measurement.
{"material": "F-43m SiGe(110) on P-3m1 MgAl₂C₂(10-11)", "family": "junctions of semiconductors and insulators", "design": {"substrate": "MgAl2C2", "film": "SiGe", "fit": 1}, "method": "One abrupt interface between two stoichiometric slabs in vacuum, at 0 K, with the film strained to the substrate. Indices are on the axes of each space group's standard setting. Each crystal was relaxed beforehand in r²SCAN+rVV10 in VASP. The learned potential PET-MAD ranked its faces and endings, and with D3 chose the arrangement, and but for magnetic metals and some other magnets set the film's thinning and inner displacements and each slab's far face, which DFT holds as they are. r²SCAN+rVV10 in our DFT code (PAW, 480 eV, dipole correction) relaxed up to 6 Å on each side of the interface, and the same atoms of each slab alone, for up to three pairs of endings. The values are those of the pair with the highest work of separation less the cost of its two cuts, which is the potential's less what the bare slabs gain in DFT. Band edges are those of the unstrained bulk crystals in HSE06, plus any spin–orbit shift from r²SCAN in VASP, lined up by the atoms' potentials in each slab's middle, and followed to the interface along any field there.", "check_against_measurements": {"summary": "The valence offsets were compared with published measurements on 103 pairs, whatever face was measured, and the conduction offsets on 40, many of them derived from measured gaps. They were 0.91 and 0.93 eV off (root mean square). Half of the valence offsets were within 0.38 eV, but 19 missed by over 1 eV, and the worst by 3.9 eV. Sorted afterwards, those with a face that is said to be made neutral by a partly filled plane, or with a warning of a field, did no better than predicting no change, and those with a gap of over 6 eV were about 1.2 eV off. The work and the dipole are unchecked. About a fifth of the library was added after this comparison: most of its magnets, ordered alloys and semimetals, every crystal of over 24 atoms, and those with Pr, Nd or a noble gas.", "properties": {"valence offset": {"bar": "missed, with a mean error in a change of 0.92 eV, against a bar of 0.35 and 1.76 for predicting no change", "least_change_taken_as_resolved": "0.95 eV"}, "conduction offset": {"bar": "missed, with a mean error in a change of 0.70 eV, against a bar of 0.35 and 1.42 for predicting no change", "least_change_taken_as_resolved": "0.95 eV"}}}, "known_limit": "Our DFT code often warns that a k-mesh, which is shifted off Γ, lacks the crystal's symmetry. For 107 bulk crystals with that warning, the HSE06 gaps were within 0.1 eV of VASP's. Its effect on the slabs is untested.", "warnings": ["Nothing tests how far the two crystals would react in time, or whether this interface could be grown. Other faces, endings or oxygen contents can give very different values."], "caution": "Some of these results are doubtful; see the notes after them.", "substrate": {"formula": "MgAl2C2", "space_group": "P-3m1", "lattice_lengths_A": [3.366, 3.366, 5.76], "face": "(10-11)", "cells_in_the_ending": 1, "outer_planes_before_relaxing": "Al, MgC at 0.7 Å, C at 1.0 Å, Al at 1.6 Å", "on_the_relaxed_bare_face": "each element's outermost atom lies at a depth of 0.0 Å for Al, 0.4 Å for C and 0.6 Å for Mg", "hse06_gap_eV": 2.53, "r2scan_rvv10_gap_without_spin_orbit_coupling_eV": 2.13, "spin_orbit_coupling_included": false, "bare_ionisation_energy_eV": 4.1, "bare_electron_affinity_eV": 1.58}, "film": {"formula": "SiGe", "space_group": "F-43m", "lattice_lengths_A": [5.53, 5.53, 5.53], "face": "(110)", "cells_in_the_ending": 1, "outer_planes_before_relaxing": "SiGe, SiGe at 2.0 Å", "on_the_relaxed_bare_face": "each element's outermost atom lies at a depth of 0.0 Å for Ge and 0.8 Å for Si", "note": "The lattice lengths are the unstrained crystal's, and the bare levels the strained film's.", "hse06_gap_eV": 1.01, "r2scan_rvv10_gap_without_spin_orbit_coupling_eV": 0.72, "spin_orbit_coupling_included": true, "bare_ionisation_energy_eV": 5.19, "bare_electron_affinity_eV": 4.18}, "fit": "2 cells of SiGe(110) on 2 of MgAl₂C₂(10-11), with [1-12] along [2-1-1-3], in 43.5 Å² and 122 atoms; the film is strained by +4.8% and −4.1% in the plane and +0.6% along its normal", "values": {"valence_offset_eV": 0.59, "conduction_offset_eV": -0.93, "work_of_separation_J_per_m2": 1.43, "shortest_distance_across_A": 1.85, "interface_dipole_eV": 1.67, "alignment": "straddling (type I), with the lower conduction edge in SiGe and the higher valence edge in SiGe"}, "standard_errors": {}, "definitions": {"valence_offset_eV": "The film's valence edge less the substrate's.", "conduction_offset_eV": "The film's conduction edge less the substrate's.", "work_of_separation_J_per_m2": "The energy to part the interface into two relaxed slabs, with the film still strained.", "shortest_distance_across_A": "The shortest distance between an atom of the substrate and one of the film.", "interface_dipole_eV": "How far joining raises the film's levels against the substrate's, from where a common vacuum level puts them."}, "search": ["the learned potential PET-MAD, with D3's dispersion, relaxed 32 placings, and has a work of separation of 1.41 J/m² for this one", "MgAl₂C₂ ends, before relaxing and in one cell of its face, in Al, MgC at 0.7 Å, C at 1.0 Å, Al at 1.6 Å", "SiGe ends, before relaxing and in one cell of its face, in SiGe, SiGe at 2.0 Å", "the far face of SiGe, away from the interface, is capped with hydrogen, which the count of atoms includes"], "other_endings": [], "bonding": "shortest distance across 1.85 Å (Si–C, the film's atom first); contacts within 1.17 times their covalent radii and 0.7 Å of both atoms' shortest: Si–C 2.3 per nm² at 1.85 Å, Si–Al 2.3 per nm² at 2.40 Å, Ge–Al 2.3 per nm² at 2.52 Å", "structure": {"cell_A": [[1.683, 6.456, 0.0], [-6.732, 0.0, 0.0], [0.0, 0.0, 56.0]], "symbols": "Al C Mg C Al Al C Mg C Al Al C Mg C Al Al C Mg C Al Al C Mg C Al Al C Mg C Al Al C Mg C Al Al C Mg C Al Al C Mg C Al Al C Mg C Al Al C Mg C Al Al C Mg C Al Al C Mg C Al Al C Mg C Al Ge Si Ge Si Ge Si Ge Si Ge Si Ge Si Ge Si Ge Si Ge Si Ge Si Ge Si Ge Si H H Ge Si Ge Si Ge Si Ge Si Ge Si Ge Si Ge Si Ge Si Ge Si Ge Si Ge Si Ge Si H H", "substrate_atoms": 70, "positions_from_the_learned_potential_A": [[-3.37, 2.27, 6.88], [-1.68, 3.17, 7.32], [-3.36, 5.13, 7.46], [-3.37, 0.4, 7.69], [-1.69, 1.17, 8.4], [-1.68, 3.65, 9.28], [-3.37, 4.5, 9.96], [-1.68, 6.33, 10.17], [-1.68, 1.69, 10.34], [-3.37, 2.56, 10.96], [-3.37, 4.97, 11.92], [-1.68, 5.82, 12.57], [-1.68, 1.19, 12.74], [-3.37, 3.02, 12.91], [-1.68, 3.87, 13.56], [-1.68, 6.28, 14.52], [-1.68, 0.68, 15.18], [-3.37, 2.51, 15.34], [-1.68, 4.33, 15.51], [-3.37, 5.18, 16.16], [-1.68, 1.14, 17.12], [-3.37, 2.0, 17.78], [-1.68, 3.82, 17.94], [-3.37, 5.65, 18.11], [-3.36, 0.04, 18.77], [-3.38, 2.45, 19.73], [-1.7, 3.32, 20.38], [-3.37, 5.14, 20.49], [-3.37, 0.48, 20.7], [-1.68, 1.35, 21.34], [-1.68, 3.72, 22.39], [-3.37, 4.63, 23.18], [-1.52, 6.34, 23.13], [-1.68, 1.81, 23.25], [-3.38, 2.45, 24.06], [-0.0, 2.27, 6.88], [-5.05, 3.17, 7.32], [0.0, 5.13, 7.46], [-0.0, 0.4, 7.69], [-5.05, 1.17, 8.4], [-5.05, 3.65, 9.28], [0.0, 4.5, 9.96], [-5.05, 6.33, 10.17], [-5.05, 1.69, 10.34], [-0.0, 2.56, 10.96], [-0.0, 4.97, 11.92], [-5.05, 5.82, 12.57], [-5.05, 1.19, 12.74], [-0.0, 3.02, 12.91], [-5.05, 3.87, 13.56], [-5.05, 6.28, 14.52], [-5.05, 0.68, 15.18], [-0.0, 2.51, 15.34], [-5.05, 4.33, 15.51], [0.0, 5.18, 16.16], [-5.05, 1.14, 17.12], [0.0, 2.0, 17.78], [-5.05, 3.82, 17.94], [-0.0, 5.65, 18.11], [-0.01, 0.04, 18.77], [0.02, 2.47, 19.74], [-5.03, 3.35, 20.39], [0.0, 5.11, 20.6], [0.01, 0.51, 20.7], [-5.05, 1.33, 21.4], [-5.05, 3.77, 22.39], [-0.0, 4.63, 22.96], [1.55, 6.45, 23.24], [-5.07, 1.84, 23.29], [0.02, 2.76, 24.04], [-3.79, 0.23, 47.89], [-4.04, 2.63, 47.9], [-0.43, 0.22, 45.94], [-3.19, 5.86, 45.94], [-3.8, 0.22, 43.97], [0.18, 5.86, 43.97], [-0.42, 0.22, 42.01], [-3.19, 5.86, 42.01], [-3.79, 0.22, 40.04], [0.18, 5.86, 40.04], [-2.95, 3.45, 38.07], [-3.19, 5.86, 38.07], [-3.79, 0.22, 36.1], [0.18, 5.86, 36.1], [-0.42, 0.22, 34.14], [-3.19, 5.86, 34.14], [-3.79, 0.22, 32.17], [0.18, 5.86, 32.17], [-0.48, 0.19, 30.14], [-3.19, 5.87, 30.18], [-4.02, 0.22, 28.07], [0.22, 5.84, 28.06], [-6.34, 0.06, 26.53], [-3.27, 5.03, 25.01], [-2.83, 6.11, 49.12], [-3.32, 3.19, 49.08], [0.42, 3.46, 47.89], [0.17, 5.86, 47.9], [-2.96, 3.45, 45.94], [-0.67, 2.63, 45.94], [0.41, 3.45, 43.97], [-4.03, 2.63, 43.97], [-2.95, 3.45, 42.01], [-0.66, 2.63, 42.01], [0.42, 3.45, 40.04], [-4.03, 2.63, 40.04], [-0.42, 0.22, 38.07], [-0.66, 2.63, 38.07], [0.42, 3.45, 36.1], [-4.03, 2.63, 36.1], [-2.95, 3.45, 34.14], [-0.66, 2.63, 34.14], [0.42, 3.45, 32.17], [-4.03, 2.63, 32.17], [-2.91, 3.46, 30.24], [-0.64, 2.62, 30.21], [0.5, 3.46, 28.28], [-3.98, 2.64, 28.3], [-2.74, 3.08, 26.36], [-0.41, 2.44, 26.37], [-0.3, 2.88, 49.12], [0.89, 6.42, 49.08]], "relaxed_positions_A": [[-3.37, 2.27, 6.88], [-1.68, 3.17, 7.32], [-3.36, 5.13, 7.46], [-3.37, 0.4, 7.69], [-1.69, 1.17, 8.4], [-1.68, 3.65, 9.28], [-3.37, 4.5, 9.96], [-1.68, 6.33, 10.17], [-1.68, 1.69, 10.34], [-3.37, 2.56, 10.96], [-3.37, 4.97, 11.92], [-1.68, 5.82, 12.57], [-1.68, 1.19, 12.74], [-3.37, 3.02, 12.91], [-1.68, 3.87, 13.56], [-1.68, 6.28, 14.52], [-1.68, 0.68, 15.18], [-3.37, 2.51, 15.34], [-1.68, 4.33, 15.51], [-3.37, 5.18, 16.16], [-1.68, 1.14, 17.12], [-3.37, 2.0, 17.78], [-1.68, 3.82, 17.94], [-3.37, 5.65, 18.11], [-3.36, 0.04, 18.76], [-3.38, 2.45, 19.72], [-1.71, 3.31, 20.4], [-3.37, 5.13, 20.46], [-3.37, 0.47, 20.71], [-1.68, 1.36, 21.34], [-1.68, 3.71, 22.4], [-3.37, 4.61, 23.25], [-1.5, 6.33, 23.12], [-1.68, 1.81, 23.26], [-3.38, 2.45, 24.06], [-0.0, 2.27, 6.88], [-5.05, 3.17, 7.32], [0.0, 5.13, 7.46], [-0.0, 0.4, 7.69], [-5.05, 1.17, 8.4], [-5.05, 3.65, 9.28], [0.0, 4.5, 9.96], [-5.05, 6.33, 10.17], [-5.05, 1.69, 10.34], [-0.0, 2.56, 10.96], [0.0, 4.97, 11.92], [-5.05, 5.82, 12.57], [-5.05, 1.19, 12.74], [0.0, 3.02, 12.91], [-5.05, 3.87, 13.56], [-5.05, 6.28, 14.52], [-5.05, 0.68, 15.18], [0.0, 2.51, 15.34], [-5.05, 4.33, 15.51], [0.0, 5.18, 16.16], [-5.05, 1.14, 17.12], [0.0, 2.0, 17.78], [-5.05, 3.82, 17.94], [0.0, 5.65, 18.11], [-0.01, 0.05, 18.77], [0.02, 2.47, 19.74], [-5.02, 3.34, 20.4], [0.0, 5.11, 20.6], [0.01, 0.51, 20.7], [-5.04, 1.33, 21.41], [-5.07, 3.75, 22.39], [-0.01, 4.62, 22.98], [1.54, 6.45, 23.22], [-5.07, 1.84, 23.3], [0.01, 2.74, 24.04], [-3.78, 0.21, 47.95], [-4.03, 2.61, 47.96], [-0.43, 0.2, 46.0], [-3.18, 5.84, 46.0], [-3.79, 0.2, 44.03], [0.18, 5.84, 44.03], [-0.42, 0.2, 42.07], [-3.18, 5.84, 42.07], [-3.78, 0.2, 40.1], [0.19, 5.84, 40.1], [-2.94, 3.43, 38.13], [-3.18, 5.84, 38.13], [-3.78, 0.2, 36.16], [0.19, 5.84, 36.16], [-0.42, 0.2, 34.2], [-3.18, 5.84, 34.2], [-3.78, 0.2, 32.23], [0.19, 5.84, 32.23], [-0.47, 0.18, 30.21], [-3.18, 5.85, 30.24], [-3.99, 0.23, 28.14], [0.22, 5.81, 28.14], [-6.29, 0.03, 26.67], [-3.37, 4.95, 25.07], [-2.82, 6.09, 49.18], [-3.31, 3.17, 49.14], [0.43, 3.44, 47.95], [0.17, 5.84, 47.96], [-2.95, 3.43, 46.0], [-0.66, 2.61, 46.0], [0.42, 3.43, 44.03], [-4.02, 2.61, 44.03], [-2.94, 3.43, 42.07], [-0.65, 2.61, 42.07], [0.43, 3.43, 40.1], [-4.02, 2.61, 40.1], [-0.42, 0.2, 38.13], [-0.65, 2.61, 38.13], [0.43, 3.43, 36.16], [-4.02, 2.61, 36.16], [-2.94, 3.43, 34.2], [-0.65, 2.61, 34.2], [0.43, 3.43, 32.23], [-4.02, 2.61, 32.23], [-2.9, 3.44, 30.3], [-0.63, 2.59, 30.27], [0.47, 3.43, 28.32], [-3.99, 2.66, 28.36], [-2.71, 3.07, 26.41], [-0.37, 2.38, 26.38], [-0.3, 2.87, 49.18], [0.89, 6.4, 49.14]], "largest_force_eV_per_A": 0.022}, "notes_on_the_results": {"warnings": ["Alone, the slab of SiGe has states deep in its gap, as a face that isn't fully reconstructed does. Its bare levels, the dipole and the work may therefore be far from a real surface's, and so may the line-up where the crystals hardly bond.", "The joined cell has rearranged, moving an atom of Si in SiGe by 1.6 Å, and another search could end elsewhere."]}, "run_times": ["structure search with the learned potential PET-MAD and D3 (122 atoms): 202 s on 16 vCPUs (AMD EPYC).", "r²SCAN+rVV10 potentials and edges of a bulk crystal in our DFT code, 2 runs (2 to 5 atoms): 3 to 4 s each on 16 vCPUs (AMD EPYC).", "HSE06 band edges of a bulk crystal in our DFT code, 2 runs (2 to 5 atoms): 4 to 6 s each on 16 vCPUs (AMD EPYC).", "r²SCAN+rVV10 relaxation of a slab in our DFT code, 3 runs (52 to 122 atoms): 53 to 424 s each on 16 vCPUs (AMD EPYC).", "r²SCAN+rVV10 single point of a slab in our DFT code, 3 runs (52 to 122 atoms): 27 to 127 s each on 16 vCPUs (AMD EPYC, Intel Xeon)."]}